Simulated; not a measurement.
{"formula": "SnTc2F8", "space_group": "C2/m", "property": "a calculation that gave no result", "of": {"calculation": "a fit to the energies of spin orders", "settings": {"transition": "Néel"}}, "method": {"name": "a fit to the energies of spin orders, for the crystal as relaxed in r²SCAN+rVV10", "program": "The DFT code for the ground state"}, "notes": ["The remaining notes are on the crystal's structure and ground state.", "Without a U, the gap in r²SCAN+rVV10 of a compound with moments on an open d shell can be several times too narrow.", "r²SCAN+rVV10 can choose the wrong magnetic order, or give one to a crystal that really has none."], "structure": {"cell": {"a": 8.166, "b": 7.921, "c": 5.301, "beta": 112.98}, "sites": [["Sn", "2a", 0, 0, 0], ["Tc", "4i", 0.4365, 0, 0.7815], ["F", "4i", 0.1913, 0, 0.7359], ["F", "4i", 0.3434, 0, 0.2933], ["F", "8j", 0.0764, 0.2585, 0.2722]], "relaxed_in": "r²SCAN+rVV10", "starting_structure": "a guess, made by putting other elements into another crystal's structure, and relaxing or resizing it with learned potentials"}, "ground_state": {"method": "r²SCAN+rVV10", "program": "dft", "energy_above_hull_meV_per_atom": 6, "magnetic_order": "antiferromagnetic"}, "notes_on_the_results": {"notes": ["The calculation in r²SCAN+rVV10 gave no ordering temperature. The couplings were to be fitted to the energies of collinear orders. 16 runs were made, in cells of up to 22 atoms, of which 10 are left out, for moments that changed their sizes or directions. The k-meshes have 30 to 60 points. That leaves too few to fix the couplings, so there are no values. Spins that turn over or change size with their order don't follow a Heisenberg model."]}, "run_times": {"this_calculation": ["r²SCAN+rVV10 single point, 23 runs (22 atoms, spin-polarised): from 3 s (36 k-points) to 19 s (30 k-points) on 16 vCPUs, summing to 3.4 min.", "r²SCAN+rVV10 single point, 3 runs (11 atoms, 60 k-points, spin-polarised): 19 to 32 s each on 4 vCPUs (Intel Xeon), summing to 70 s.", "Together these used 59 vCPU-minutes."]}}